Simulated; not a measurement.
{"series": "Pairs of Mn on a site of Ga with a defect between the sites in wurtzite GaN, at the charge -1", "what_changes": "the partner", "about": "These values are gathered from the members' own records, and the series may have further members that aren't given here. A pair of members is compared in the methods that have both. The methods disagree on it if two put it in opposite orders, each by more than any stated margin, and it's otherwise too close to tell if one is within that margin. Signs are counted likewise. A percentage is null where the mean size is within the margin. Agreement between methods doesn't show that they're right.", "quantities": [{"quantity": "the relaxation volume with the Fermi level tied to the valence band's edge, in Å³", "methods_and_checks": ["Plane-wave PAW DFT, from supercells' stresses, with each method on its own lattice. Against measurements, and as a share of their mean size, HSE06 missed the volumes of 12 dopants in Si, Ge, GaAs and diamond by 20% on average, the pressure shifts of 16 levels in Si, Ge, GaAs and InP by 19%, and the traceless dipoles of 6 defects in Si and diamond by 26%, with every clear sign right. Most of those levels' shifts are largely the band's own. No other host was checked, and so no oxide or nitride."], "members": [{"member": "an interstitial F", "HSE06": 9.1, "DD-r²SCAN": 9.1, "r²SCAN": 8.9}, {"member": "an interstitial N", "HSE06": 11.5, "DD-r²SCAN": 11.6, "r²SCAN": 11.1}], "agreement": {"margin": 0.7, "all methods": {"on_each_member's_sign": {"agree": 2, "disagree": 0}, "on_each_pair's_order": {"agree": 1, "disagree": 0}}, "DD-r²SCAN against HSE06": {"on_each_member's_sign": {"agree": 2, "disagree": 0}, "on_each_pair's_order": {"agree": 1, "disagree": 0}, "mean_difference": 0.05, "mean_absolute_difference_as_percent_of_the_mean_size": 0.5, "mean_absolute_difference_in_changes_between_members_as_percent_of_their_mean_size": 4.2}, "r²SCAN against HSE06": {"on_each_member's_sign": {"agree": 2, "disagree": 0}, "on_each_pair's_order": {"agree": 1, "disagree": 0}, "mean_difference": -0.3, "mean_absolute_difference_as_percent_of_the_mean_size": 2.9, "mean_absolute_difference_in_changes_between_members_as_percent_of_their_mean_size": 8.3}}}]}